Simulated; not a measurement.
{"series": "The midpoint of the slip by 1/6[1 1 -2] on (1 1 1) in fcc Cu(1−x)Ge(x)", "what_changes": "the composition", "about": "These values are gathered from the members' own records, and the series may have further members that aren't given here. A pair of members is compared in the methods that have both. The methods disagree on it if two put it in opposite orders, each by more than any stated margin, and it's otherwise too close to tell if one is within that margin. Signs are counted likewise. A percentage is null where the mean size is within the margin. Agreement between methods doesn't show that they're right.", "quantities": [{"quantity": "the fault's energy, in mJ/m²", "methods_and_checks": ["r²SCAN relaxed a member in the DFT code, with plane waves and PAW, and any other functional is a single point on that structure, scaled to its own volume but for HSE06 and TASK. The energy of slip hasn't been checked against measurements."], "members": [{"member": "x = 0", "r2SCAN": 185.0, "PBEsol": 190.0, "RPBE": 151.0}, {"member": "x = 0.083", "note": "Its 3 quasirandom cells span 2.1 mJ/m².", "r2SCAN": 142.0, "PBEsol": 144.0, "RPBE": 117.0}], "agreement": {"margin": 3.0, "all methods": {"on_each_member's_sign": {"agree": 2, "disagree": 0}, "on_each_pair's_order": {"agree": 1, "disagree": 0}}, "PBEsol against r2SCAN": {"on_each_member's_sign": {"agree": 2, "disagree": 0}, "on_each_pair's_order": {"agree": 1, "disagree": 0}, "mean_difference": 3.5, "mean_absolute_difference_as_percent_of_the_mean_size": 2.1, "mean_absolute_difference_in_changes_between_members_as_percent_of_their_mean_size": 7.0}, "RPBE against r2SCAN": {"on_each_member's_sign": {"agree": 2, "disagree": 0}, "on_each_pair's_order": {"agree": 1, "disagree": 0}, "mean_difference": -29.5, "mean_absolute_difference_as_percent_of_the_mean_size": 18.0, "mean_absolute_difference_in_changes_between_members_as_percent_of_their_mean_size": 20.9}}}]}